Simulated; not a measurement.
{"material": "P-42₁m BaSe₃(001) on Pnna GeAsSe(001)", "family": "junctions of semiconductors and insulators", "design": {"substrate": "GeAsSe", "film": "BaSe3", "fit": 1}, "method": "One abrupt interface between two stoichiometric slabs in vacuum, at 0 K, with the film strained to the substrate. Indices are on the axes of each space group's standard setting. Each crystal was relaxed beforehand in r²SCAN+rVV10 in VASP. The learned potential PET-MAD ranked its faces and endings, and with D3 chose the arrangement, and but for magnetic metals and some other magnets set the film's thinning and inner displacements and each slab's far face, which DFT holds as they are. r²SCAN+rVV10 in our DFT code (PAW, 480 eV, dipole correction) relaxed up to 6 Å on each side of the interface, and the same atoms of each slab alone, for up to three pairs of endings. The values are those of the pair with the highest work of separation less the cost of its two cuts, which is the potential's less what the bare slabs gain in DFT. Band edges are those of the unstrained bulk crystals in HSE06, plus any spin–orbit shift from r²SCAN in VASP, lined up by the atoms' potentials in each slab's middle, and followed to the interface along any field there.", "check_against_measurements": {"summary": "The valence offsets were compared with published measurements on 103 pairs, whatever face was measured, and the conduction offsets on 40, many of them derived from measured gaps. They were 0.91 and 0.93 eV off (root mean square). Half of the valence offsets were within 0.38 eV, but 19 missed by over 1 eV, and the worst by 3.9 eV. Sorted afterwards, those with a face that is said to be made neutral by a partly filled plane, or with a warning of a field, did no better than predicting no change, and those with a gap of over 6 eV were about 1.2 eV off. The work and the dipole are unchecked. About a fifth of the library was added after this comparison: most of its magnets, ordered alloys and semimetals, every crystal of over 24 atoms, and those with Pr, Nd or a noble gas.", "properties": {"valence offset": {"bar": "missed, with a mean error in a change of 0.92 eV, against a bar of 0.35 and 1.76 for predicting no change", "least_change_taken_as_resolved": "0.95 eV"}, "conduction offset": {"bar": "missed, with a mean error in a change of 0.70 eV, against a bar of 0.35 and 1.42 for predicting no change", "least_change_taken_as_resolved": "0.95 eV"}}}, "warnings": ["Nothing tests how far the two crystals would react in time, or whether this interface could be grown. Other faces, endings or oxygen contents can give very different values."], "caution": "Some of these results are doubtful; see the notes after them.", "substrate": {"formula": "GeAsSe", "space_group": "Pnna", "lattice_lengths_A": [5.091, 10.189, 11.843], "face": "(001)", "cells_in_the_ending": 1, "outer_planes_before_relaxing": "As₂Se₂, Ge₃ at 1.6 Å, Ge at 1.8 Å", "on_the_relaxed_bare_face": "each element's outermost atom lies at a depth of 0.0 Å for Se, 0.3 Å for As and 1.5 Å for Ge", "hse06_gap_eV": 2.28, "r2scan_rvv10_gap_without_spin_orbit_coupling_eV": 1.83, "spin_orbit_coupling_included": true, "bare_ionisation_energy_eV": 6.04, "bare_electron_affinity_eV": 3.76}, "film": {"formula": "BaSe3", "space_group": "P-42_1m", "lattice_lengths_A": [7.308, 7.308, 4.229], "face": "(001)", "cells_in_the_ending": 1, "outer_planes_before_relaxing": "Se₂, Se at 1.3 Å, Ba₂ at 2.1 Å, Se at 2.8 Å (the cut goes through a plane of Se₄, and leaves it partly filled, with Se₂)", "on_the_relaxed_bare_face": "each element's outermost atom lies at a depth of 0.0 Å for Se and 1.9 Å for Ba", "note": "The lattice lengths are the unstrained crystal's, and the bare levels the strained film's.", "hse06_gap_eV": 1.86, "r2scan_rvv10_gap_without_spin_orbit_coupling_eV": 1.33, "spin_orbit_coupling_included": true, "bare_ionisation_energy_eV": 6.45, "bare_electron_affinity_eV": 4.59}, "fit": "2 cells of BaSe₃(001) on 2 of GeAsSe(001), with [1-10] along [100], in 103.7 Å² and 192 atoms; the film is strained by −1.4% and −1.5% in the plane and +1.3% along its normal", "values": {"valence_offset_eV": -0.46, "conduction_offset_eV": -0.88, "work_of_separation_J_per_m2": 0.2, "shortest_distance_across_A": 3.38, "interface_dipole_eV": -0.05, "alignment": "staggered (type II), with the lower conduction edge in BaSe₃ and the higher valence edge in GeAsSe"}, "standard_errors": {}, "definitions": {"valence_offset_eV": "The film's valence edge less the substrate's.", "conduction_offset_eV": "The film's conduction edge less the substrate's.", "work_of_separation_J_per_m2": "The energy to part the interface into two relaxed slabs, with the film still strained.", "shortest_distance_across_A": "The shortest distance between an atom of the substrate and one of the film.", "interface_dipole_eV": "How far joining raises the film's levels against the substrate's, from where a common vacuum level puts them."}, "search": ["the learned potential PET-MAD, with D3's dispersion, relaxed 32 placings, and has a work of separation of 0.19 J/m² for this one", "GeAsSe ends, before relaxing and in one cell of its face, in As₂Se₂, Ge₃ at 1.6 Å, Ge at 1.8 Å", "BaSe₃ ends, before relaxing and in one cell of its face, in Se₂, Se at 1.3 Å, Ba₂ at 2.1 Å, Se at 2.8 Å (the cut goes through a plane of Se₄, and leaves it partly filled, with Se₂)"], "other_endings": [], "bonding": "shortest distance across 3.38 Å (Se–Se, the film's atom first); contacts within 1.17 times their covalent radii and 0.7 Å of both atoms' shortest: none", "structure": {"cell_A": [[10.182, 0.0, 0.0], [0.0, 10.189, 0.0], [0.0, 0.0, 64.0]], "symbols": "Se Se As As Ge Ge Ge Ge As As Se Se Se Se As As Ge Ge Ge Ge As As Se Se Se Se As As Ge Ge Ge Ge As As Se Se Se Se As As Ge Ge Ge Ge As As Se Se Se Se As As Ge Ge Ge Ge As As Se Se Se Se As As Ge Ge Ge Ge As As Se Se Se Se As As Ge Ge Ge Ge As As Se Se Se Se As As Ge Ge Ge Ge As As Se Se Se Se Se Ba Ba Se Se Se Se Se Se Ba Ba Se Se Se Se Se Se Ba Ba Se Se Se Se Se Se Ba Ba Se Se Se Se Se Se Ba Ba Se Se Se Se Se Se Ba Ba Se Se Se Se Se Se Ba Ba Se Se Se Se Se Se Ba Ba Se Se Se Se Se Se Ba Ba Se Se Se Se Se Se Ba Ba Se Se Se Se Se Se Ba Ba Se Se Se Se Se Se Ba Ba Se Se Se", "substrate_atoms": 96, "positions_from_the_learned_potential_A": [[4.74, 1.58, 7.29], [2.9, 8.61, 7.29], [0.4, 5.96, 7.56], [2.15, 4.23, 7.56], [3.82, 10.19, 8.77], [1.52, 7.64, 8.96], [1.03, 2.56, 8.96], [3.82, 5.1, 9.17], [0.41, 9.31, 10.37], [2.15, 0.88, 10.36], [4.72, 3.49, 10.64], [2.92, 6.7, 10.64], [0.36, 6.69, 13.27], [2.18, 3.5, 13.27], [4.69, 0.87, 13.5], [2.95, 9.32, 13.5], [1.27, 5.09, 14.75], [3.6, 2.55, 14.93], [4.04, 7.64, 14.93], [1.27, 0.0, 15.1], [4.69, 4.22, 16.35], [2.95, 5.97, 16.35], [0.36, 8.6, 16.59], [2.18, 1.59, 16.59], [4.73, 1.59, 19.19], [2.91, 8.6, 19.19], [0.4, 5.97, 19.42], [2.15, 4.22, 19.42], [3.82, 0.0, 20.67], [1.5, 7.64, 20.85], [1.05, 2.55, 20.85], [3.82, 5.09, 21.02], [0.4, 9.32, 22.27], [2.15, 0.87, 22.27], [4.73, 3.5, 22.51], [2.91, 6.69, 22.51], [0.36, 6.64, 25.13], [2.14, 3.42, 25.16], [4.65, 0.83, 25.4], [2.92, 9.27, 25.4], [1.25, 5.04, 26.62], [3.56, 2.5, 26.83], [4.04, 7.59, 26.8], [1.25, 10.13, 27.02], [4.68, 4.19, 28.22], [2.92, 5.93, 28.21], [0.35, 8.52, 28.49], [2.17, 1.51, 28.51], [9.83, 1.58, 7.29], [7.99, 8.61, 7.29], [5.49, 5.96, 7.56], [7.24, 4.23, 7.56], [8.91, 10.19, 8.77], [6.61, 7.64, 8.96], [6.12, 2.56, 8.96], [8.91, 5.1, 9.17], [5.5, 9.31, 10.37], [7.24, 0.88, 10.36], [9.81, 3.49, 10.64], [8.02, 6.7, 10.64], [5.46, 6.69, 13.27], [7.27, 3.5, 13.27], [9.78, 0.87, 13.5], [8.04, 9.32, 13.5], [6.36, 5.09, 14.75], [8.69, 2.55, 14.93], [9.13, 7.64, 14.93], [6.36, 0.0, 15.1], [9.78, 4.22, 16.35], [8.04, 5.97, 16.35], [5.46, 8.6, 16.59], [7.27, 1.59, 16.59], [9.82, 1.59, 19.19], [8.0, 8.6, 19.19], [5.49, 5.97, 19.42], [7.24, 4.22, 19.42], [8.91, 0.0, 20.67], [6.59, 7.64, 20.85], [6.14, 2.55, 20.85], [8.91, 5.09, 21.02], [5.49, 9.32, 22.27], [7.24, 0.87, 22.27], [9.82, 3.5, 22.51], [8.0, 6.69, 22.51], [5.47, 6.68, 25.12], [7.26, 3.48, 25.1], [9.76, 0.84, 25.42], [8.03, 9.26, 25.38], [6.34, 5.05, 26.6], [8.62, 2.52, 26.8], [9.13, 7.58, 26.8], [6.34, 10.13, 26.96], [9.75, 4.17, 28.22], [8.01, 5.92, 28.21], [5.41, 8.57, 28.47], [7.19, 1.56, 28.43], [0.75, 1.11, 56.71], [9.7, 6.2, 56.71], [2.68, 1.11, 55.33], [5.23, 8.75, 54.75], [0.13, 8.74, 54.75], [2.69, 6.21, 53.88], [2.68, 8.22, 52.63], [7.77, 9.29, 52.63], [0.68, 1.11, 52.49], [9.77, 6.21, 52.49], [2.68, 1.12, 51.18], [5.22, 8.76, 50.42], [0.13, 8.75, 50.42], [2.68, 6.21, 49.66], [2.67, 8.21, 48.35], [7.78, 9.31, 48.34], [0.69, 1.1, 48.21], [9.76, 6.22, 48.21], [2.68, 1.12, 46.9], [5.22, 8.76, 46.14], [0.13, 8.75, 46.14], [2.68, 6.21, 45.38], [2.67, 8.21, 44.06], [7.78, 9.31, 44.06], [0.69, 1.1, 43.93], [9.76, 6.22, 43.93], [2.68, 1.12, 42.62], [5.22, 8.76, 41.85], [0.13, 8.75, 41.85], [2.68, 6.21, 41.09], [2.67, 8.21, 39.78], [7.78, 9.31, 39.77], [0.69, 1.1, 39.64], [9.76, 6.22, 39.64], [2.68, 1.12, 38.33], [5.22, 8.76, 37.57], [0.13, 8.75, 37.57], [2.68, 6.21, 36.8], [2.69, 8.2, 35.49], [7.78, 9.32, 35.5], [0.66, 1.11, 35.35], [9.79, 6.24, 35.34], [2.67, 1.12, 34.08], [5.26, 8.78, 33.24], [0.17, 8.77, 33.23], [2.68, 6.16, 32.63], [2.74, 8.12, 31.29], [7.8, 9.42, 31.29], [5.84, 6.2, 56.71], [4.61, 1.1, 56.71], [7.77, 6.21, 55.33], [0.14, 3.65, 54.75], [5.23, 3.65, 54.75], [7.78, 1.11, 53.88], [7.77, 3.13, 52.63], [2.68, 4.19, 52.63], [5.77, 6.21, 52.49], [4.68, 1.11, 52.49], [7.77, 6.21, 51.18], [0.13, 3.66, 50.42], [5.22, 3.66, 50.42], [7.77, 1.11, 49.66], [7.76, 3.11, 48.35], [2.69, 4.22, 48.34], [5.78, 6.2, 48.21], [4.67, 1.13, 48.21], [7.77, 6.21, 46.9], [0.13, 3.66, 46.14], [5.22, 3.66, 46.14], [7.77, 1.11, 45.38], [7.76, 3.11, 44.06], [2.69, 4.22, 44.06], [5.78, 6.2, 43.93], [4.67, 1.13, 43.93], [7.77, 6.21, 42.62], [0.13, 3.66, 41.85], [5.22, 3.66, 41.85], [7.77, 1.11, 41.09], [7.76, 3.11, 39.78], [2.69, 4.22, 39.77], [5.78, 6.2, 39.64], [4.67, 1.13, 39.64], [7.77, 6.21, 38.33], [0.13, 3.66, 37.57], [5.22, 3.66, 37.57], [7.78, 1.12, 36.8], [7.75, 3.13, 35.52], [2.67, 4.2, 35.52], [5.76, 6.22, 35.33], [4.69, 1.11, 35.33], [7.78, 6.24, 34.08], [0.1, 3.67, 33.3], [5.17, 3.68, 33.25], [7.77, 1.17, 32.66], [7.76, 3.17, 31.35], [2.59, 4.19, 31.29]], "relaxed_positions_A": [[4.74, 1.58, 7.29], [2.9, 8.61, 7.29], [0.4, 5.96, 7.56], [2.15, 4.23, 7.56], [3.82, 10.19, 8.77], [1.52, 7.64, 8.96], [1.03, 2.56, 8.96], [3.82, 5.1, 9.17], [0.41, 9.31, 10.37], [2.15, 0.88, 10.36], [4.72, 3.49, 10.64], [2.92, 6.7, 10.64], [0.36, 6.69, 13.27], [2.18, 3.5, 13.27], [4.69, 0.87, 13.5], [2.95, 9.32, 13.5], [1.27, 5.09, 14.75], [3.6, 2.55, 14.93], [4.04, 7.64, 14.93], [1.27, 0.0, 15.1], [4.69, 4.22, 16.35], [2.95, 5.97, 16.35], [0.36, 8.6, 16.59], [2.18, 1.59, 16.59], [4.73, 1.59, 19.19], [2.91, 8.6, 19.19], [0.4, 5.97, 19.42], [2.15, 4.22, 19.42], [3.82, 0.0, 20.67], [1.5, 7.64, 20.85], [1.05, 2.55, 20.85], [3.82, 5.09, 21.02], [0.4, 9.32, 22.27], [2.15, 0.87, 22.27], [4.73, 3.5, 22.51], [2.91, 6.69, 22.51], [0.33, 6.63, 25.14], [2.15, 3.41, 25.18], [4.66, 0.82, 25.39], [2.91, 9.28, 25.4], [1.25, 5.04, 26.62], [3.58, 2.5, 26.84], [4.02, 7.59, 26.8], [1.25, 10.14, 27.03], [4.68, 4.2, 28.22], [2.92, 5.93, 28.22], [0.34, 8.52, 28.48], [2.18, 1.53, 28.53], [9.83, 1.58, 7.29], [7.99, 8.61, 7.29], [5.49, 5.96, 7.56], [7.24, 4.23, 7.56], [8.91, 10.19, 8.77], [6.61, 7.64, 8.96], [6.12, 2.56, 8.96], [8.91, 5.1, 9.17], [5.5, 9.31, 10.37], [7.24, 0.88, 10.36], [9.81, 3.49, 10.64], [8.02, 6.7, 10.64], [5.46, 6.69, 13.27], [7.27, 3.5, 13.27], [9.78, 0.87, 13.5], [8.04, 9.32, 13.5], [6.36, 5.09, 14.75], [8.69, 2.55, 14.93], [9.13, 7.64, 14.93], [6.36, 0.0, 15.1], [9.78, 4.22, 16.35], [8.04, 5.97, 16.35], [5.46, 8.6, 16.59], [7.27, 1.59, 16.59], [9.82, 1.59, 19.19], [8.0, 8.6, 19.19], [5.49, 5.97, 19.42], [7.24, 4.22, 19.42], [8.91, 0.0, 20.67], [6.59, 7.64, 20.85], [6.14, 2.55, 20.85], [8.91, 5.09, 21.02], [5.49, 9.32, 22.27], [7.24, 0.87, 22.27], [9.82, 3.5, 22.51], [8.0, 6.69, 22.51], [5.46, 6.69, 25.13], [7.27, 3.49, 25.12], [9.77, 0.83, 25.42], [8.03, 9.27, 25.38], [6.34, 5.06, 26.6], [8.64, 2.52, 26.81], [9.11, 7.59, 26.81], [6.35, 10.13, 26.96], [9.76, 4.18, 28.23], [8.01, 5.91, 28.22], [5.4, 8.57, 28.47], [7.21, 1.55, 28.44], [0.75, 1.12, 56.7], [9.69, 6.21, 56.7], [2.67, 1.12, 55.32], [5.23, 8.76, 54.73], [0.13, 8.75, 54.73], [2.69, 6.22, 53.86], [2.68, 8.24, 52.62], [7.77, 9.3, 52.61], [0.68, 1.12, 52.47], [9.76, 6.22, 52.47], [2.68, 1.13, 51.17], [5.22, 8.77, 50.41], [0.13, 8.77, 50.41], [2.68, 6.22, 49.64], [2.67, 8.22, 48.33], [7.78, 9.32, 48.33], [0.69, 1.11, 48.2], [9.76, 6.23, 48.2], [2.68, 1.13, 46.88], [5.22, 8.77, 46.12], [0.13, 8.77, 46.12], [2.68, 6.22, 45.36], [2.67, 8.22, 44.05], [7.78, 9.32, 44.04], [0.69, 1.11, 43.91], [9.76, 6.23, 43.91], [2.68, 1.13, 42.6], [5.22, 8.77, 41.84], [0.13, 8.77, 41.84], [2.68, 6.22, 41.08], [2.67, 8.22, 39.76], [7.78, 9.32, 39.76], [0.69, 1.11, 39.63], [9.76, 6.23, 39.63], [2.68, 1.13, 38.31], [5.22, 8.77, 37.55], [0.13, 8.77, 37.55], [2.68, 6.22, 36.86], [2.69, 8.18, 35.51], [7.78, 9.36, 35.51], [0.68, 1.11, 35.3], [9.76, 6.24, 35.3], [2.67, 1.12, 34.03], [5.27, 8.78, 33.2], [0.17, 8.77, 33.18], [2.67, 6.17, 32.66], [2.74, 8.11, 31.29], [7.8, 9.44, 31.29], [5.84, 6.21, 56.7], [4.6, 1.11, 56.7], [7.77, 6.22, 55.32], [0.14, 3.66, 54.73], [5.22, 3.66, 54.73], [7.78, 1.12, 53.86], [7.77, 3.14, 52.62], [2.68, 4.2, 52.61], [5.77, 6.22, 52.47], [4.67, 1.12, 52.47], [7.77, 6.22, 51.17], [0.13, 3.67, 50.41], [5.22, 3.67, 50.41], [7.77, 1.13, 49.64], [7.76, 3.12, 48.33], [2.69, 4.23, 48.33], [5.78, 6.21, 48.2], [4.67, 1.14, 48.2], [7.77, 6.22, 46.88], [0.13, 3.67, 46.12], [5.22, 3.67, 46.12], [7.77, 1.13, 45.36], [7.76, 3.12, 44.05], [2.69, 4.23, 44.04], [5.78, 6.21, 43.91], [4.67, 1.14, 43.91], [7.77, 6.22, 42.6], [0.13, 3.67, 41.84], [5.22, 3.67, 41.84], [7.77, 1.13, 41.08], [7.76, 3.12, 39.76], [2.69, 4.23, 39.76], [5.78, 6.21, 39.63], [4.67, 1.14, 39.63], [7.77, 6.22, 38.31], [0.13, 3.67, 37.55], [5.22, 3.67, 37.55], [7.76, 1.13, 36.86], [7.76, 3.11, 35.53], [2.67, 4.24, 35.53], [5.77, 6.23, 35.29], [4.67, 1.12, 35.3], [7.77, 6.23, 34.03], [0.1, 3.67, 33.25], [5.17, 3.68, 33.21], [7.76, 1.19, 32.67], [7.75, 3.18, 31.35], [2.6, 4.2, 31.3]], "largest_force_eV_per_A": 0.029}, "notes_on_the_results": {"warnings": ["BaSe₃'s bare levels, and so the dipole, are those of its partly filled plane, and may be far from a real surface's. So may the line-up, where the crystals hardly bond."]}, "run_times": ["structure search with the learned potential PET-MAD and D3 (192 atoms): 347 s on 16 vCPUs (AMD EPYC).", "r²SCAN+rVV10 potentials and edges of a bulk crystal in our DFT code, 2 runs (8 to 24 atoms): 6 to 32 s each on 16 vCPUs (AMD EPYC, Intel Xeon).", "HSE06 band edges of a bulk crystal in our DFT code (24 atoms): 33 s on 60 vCPUs (Intel Xeon).", "HSE06 band edges of a bulk crystal in our DFT code (8 atoms): 23 s on 16 vCPUs (AMD EPYC).", "r²SCAN+rVV10 relaxation of a slab in our DFT code, 3 runs (96 to 192 atoms): 106 to 1,647 s each on 16 vCPUs (Intel Xeon).", "r²SCAN+rVV10 single point of a slab in our DFT code, 3 runs (96 to 192 atoms): 60 to 339 s each on 16 vCPUs (Intel Xeon)."]}